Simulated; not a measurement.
{"material": "One layer of SnSe₂ on one polar layer of α-In₂Se₃-type In₂S₃, in both of its polarities", "series": ["One layer of a semiconductor on one of α-In₂Se₃-type In₂S₃: the semiconductor, and with it the polar layer's strain changes", "One layer of SnSe₂ on one polar layer: the polar layer, and with it that layer's strain changes"], "method": "Plane-wave PAW DFT in VASP, with static nuclei and a dipole correction, for a free-standing stack. It's relaxed in r²SCAN+rVV10 at 380 eV and 12×12 k-points, and again in each of rev-vdW-DF2 and optB86b-vdW, on that method's own lattice. The cell has 1×1 of the semiconductor, on its own lattice, over 1×1 of the polar layer, which is strained to fit it. Their lattices are 0° apart. HSE06-D3(BJ) gives single points on the r²SCAN+rVV10 structures, at 350 eV and 9×9 k-points. Levels are generalised Kohn–Sham ones, on the mesh and the lines of symmetry, or for HSE06 on its mesh and at the main method's edges and valleys. Spin–orbit coupling is left out unless it's named, and starts with spin were tried in r²SCAN+rVV10. Each layer's type of structure is assumed, and it may never have been made in that form. In each polarity, every registry in which the layers share a threefold axis was roughly relaxed in rev-vdW-DF2, with the semiconductor as it is and turned by 60°, and all methods take the lowest. No lower symmetry was tried. The FFT grids are set by hand, so that compared runs share them, and VASP warns wherever one is under its accurate size.", "definitions": "The binding energy is against the layers alone on the same lattice, per area of one interface, and a spacing is between the facing planes of atoms. The potential's step is the electrostatic potential in the vacuum above less that below, and so is positive where the dipole points up. An electron's vacuum level is that much higher below than above. The polarisation is the dipole per area, which is ε₀ times the step. The moved electrons are those that cross the middle of a gap as the layers are put together. A layer's edge is its highest filled or lowest empty state that lies mostly on its atoms, and is null if under 70% of that state does, if it may be a nearly free state, if the filled and empty bands cross, or if none was among the calculated bands.", "known_errors": ["These junctions weren't checked against measurements. The polar layer's strain moves its band edges, and a real junction would have a moiré in its place.", "These methods' gaps, HSE06's included, are usually under a free layer's quasiparticle gap, so they can close the gap, and move charge across it, where a real junction wouldn't."], "layers_from_the_bottom": [{"layer": "α-In₂Se₃-type In₂S₃", "structure": "of α-In₂Se₃'s type", "r²SCAN+rVV10": {"own_lattice_constant_A": 3.868, "strain_percent": -1.34, "size_of_its_own_step_V": 1.663}}, {"layer": "SnSe₂", "structure": "octahedral (T)", "r²SCAN+rVV10": {"own_lattice_constant_A": 3.816, "strain_percent": 0.0, "size_of_its_own_step_V": 0.0}}], "polarities": {"its dipole towards the semiconductor, which lies on its fourfold side": {"binding_energy_meV_per_A2": {"r²SCAN+rVV10": 15.51}, "spacing_A": {"r²SCAN+rVV10": 3.1, "rev-vdW-DF2": 2.98, "optB86b-vdW": 2.98}, "potential's_step_V": {"r²SCAN+rVV10": 1.634, "rev-vdW-DF2": 1.407, "optB86b-vdW": 1.425, "HSE06-D3(BJ)": 1.698}, "electrons_moved_up_to_the_semiconductor_1e12_per_cm2": {"r²SCAN+rVV10": [0.76]}, "gap_eV": {"r²SCAN+rVV10": 0.479, "HSE06": 0.923}, "valence_and_conduction_edges_against_the_vacuum_above_eV": {"r²SCAN+rVV10": [-5.704, -5.225], "HSE06": [-5.978, -5.055]}, "their_places": {"r²SCAN+rVV10": ["0.21 of the way from Γ to M, with 100% and 0% on the layers from the bottom", "M, with 3% and 97% on the layers from the bottom"], "rev-vdW-DF2 with spin–orbit coupling": ["Γ, with 100% and 0% on the layers from the bottom", "M, with 5% and 95% on the layers from the bottom"], "HSE06": ["0.21 of the way from Γ to M, with 100% and 0% on the layers from the bottom", "M, with 2% and 98% on the layers from the bottom"]}, "alignment": {"r²SCAN+rVV10": "staggered, with the valence edge on the polar layer and the conduction edge on the semiconductor", "rev-vdW-DF2": "staggered, with the valence edge on the polar layer and the conduction edge on the semiconductor", "rev-vdW-DF2 with spin–orbit coupling": "staggered, with the valence edge on the polar layer and the conduction edge on the semiconductor", "optB86b-vdW": "staggered, with the valence edge on the polar layer and the conduction edge on the semiconductor", "HSE06": "staggered, with the valence edge on the polar layer and the conduction edge on the semiconductor"}, "semiconductor's_valence_and_conduction_edges_over_the_polar_layer's_eV": {"r²SCAN+rVV10": [-0.641, null], "rev-vdW-DF2": [-0.449, null], "rev-vdW-DF2 with spin–orbit coupling": [null, null], "optB86b-vdW": [-0.454, null], "HSE06": [-0.567, null]}, "semiconductor's_edges_against_the_vacuum_below_the_polar_layer_eV": {"r²SCAN+rVV10": [-7.979, -6.859], "rev-vdW-DF2": [-7.573, -6.85], "rev-vdW-DF2 with spin–orbit coupling": [null, -6.835], "optB86b-vdW": [-7.543, -6.805], "HSE06": [-8.244, -6.753]}}, "its dipole away from the semiconductor, which lies on its sixfold side": {"binding_energy_meV_per_A2": {"r²SCAN+rVV10": 16.12}, "spacing_A": {"r²SCAN+rVV10": 3.07, "rev-vdW-DF2": 2.9, "optB86b-vdW": 2.91}, "potential's_step_V": {"r²SCAN+rVV10": -1.611, "rev-vdW-DF2": -1.352, "optB86b-vdW": -1.365, "HSE06-D3(BJ)": -1.691}, "electrons_moved_up_to_the_semiconductor_1e12_per_cm2": {"r²SCAN+rVV10": [-1.17]}, "gap_eV": {"r²SCAN+rVV10": 0.724, "HSE06": 1.021}, "valence_and_conduction_edges_against_the_vacuum_above_eV": {"r²SCAN+rVV10": [-6.345, -5.621], "HSE06": [-6.546, -5.525]}, "their_places": {"r²SCAN+rVV10": ["0.25 of the way from Γ to M, with 0% and 100% on the layers from the bottom", "Γ, with 96% and 4% on the layers from the bottom"], "rev-vdW-DF2 with spin–orbit coupling": ["Γ, with 0% and 100% on the layers from the bottom", "Γ, with 91% and 9% on the layers from the bottom"], "HSE06": ["0.25 of the way from Γ to M, with 0% and 100% on the layers from the bottom", "Γ, with 96% and 4% on the layers from the bottom"]}, "alignment": {"r²SCAN+rVV10": "staggered, with the valence edge on the semiconductor and the conduction edge on the polar layer", "rev-vdW-DF2": "staggered, with the valence edge on the semiconductor and the conduction edge on the polar layer", "rev-vdW-DF2 with spin–orbit coupling": "staggered, with the valence edge on the semiconductor and the conduction edge on the polar layer", "optB86b-vdW": "staggered, with the valence edge on the semiconductor and the conduction edge on the polar layer", "HSE06": "staggered, with the valence edge on the semiconductor and the conduction edge on the polar layer"}, "semiconductor's_valence_and_conduction_edges_over_the_polar_layer's_eV": {"r²SCAN+rVV10": [0.968, 0.395], "rev-vdW-DF2": [null, 0.423], "rev-vdW-DF2 with spin–orbit coupling": [null, 0.427], "optB86b-vdW": [null, 0.417], "HSE06": [null, 0.466]}, "semiconductor's_edges_against_the_vacuum_below_the_polar_layer_eV": {"r²SCAN+rVV10": [-4.734, -3.615], "rev-vdW-DF2": [-4.814, -4.083], "rev-vdW-DF2 with spin–orbit coupling": [-4.758, -4.075], "optB86b-vdW": [-4.753, -4.009], "HSE06": [-4.855, -3.368]}}}, "changes_as_the_dipole_turns_towards_the_semiconductor": {"energy_meV_per_A2": {"r²SCAN+rVV10": 0.61, "rev-vdW-DF2": 1.02, "optB86b-vdW": 0.9, "HSE06-D3(BJ)": 0.89}, "methods_agree_on_the_lower_polarity": "yes", "potential's_step_V": {"r²SCAN+rVV10": 3.244, "rev-vdW-DF2": 2.759, "optB86b-vdW": 2.789, "HSE06-D3(BJ)": 3.389}, "mean_electrostatic_potential_at_the_semiconductor's_atoms_over_the_polar_layer's_V": {"r²SCAN+rVV10": 1.59, "rev-vdW-DF2": 1.322, "rev-vdW-DF2 with spin–orbit coupling": 1.317, "optB86b-vdW": 1.34, "HSE06": 1.673}, "semiconductor's_valence_edge_over_the_polar_layer's_eV": {"r²SCAN+rVV10": -1.609}}, "r²SCAN+rVV10_structure_with_the_dipole_towards_the_semiconductor": {"cell_A": [[3.3045, -1.9078, 0.0], [3.3045, 1.9078, 0.0], [0.0, 0.0, 27.0]], "fractional_positions": {"S": "0.3333 0.3333 0.2659; 0.6667 0.6667 0.3723; 0.3333 0.3333 0.5041", "In": "0.0000 0.0000 0.3114; 0.6667 0.6667 0.4605", "Se": "0.0000 0.0000 0.6188; 0.3333 0.3333 0.7359", "Sn": "0.6667 0.6667 0.6773"}}, "run_times": ["r²SCAN+rVV10 relaxation in VASP, 7 runs (3 to 8 atoms): 83 to 1,052 s each on 8 vCPUs (AMD EPYC, Intel Xeon).", "rev-vdW-DF2 relaxation in VASP, 17 runs (3 to 8 atoms): 65 to 201 s each on 8 vCPUs (AMD EPYC, Intel Xeon).", "r²SCAN+rVV10 single point and bands in VASP, 2 runs (8 atoms): 122 to 386 s each on 16 vCPUs (AMD EPYC).", "r²SCAN+rVV10 single points in VASP (3 atoms): 160 s on 8 vCPUs (AMD EPYC).", "rev-vdW-DF2 single point and bands in VASP, 2 runs (8 atoms): 76 to 169 s each on 8 vCPUs (AMD EPYC).", "rev-vdW-DF2 single point and bands with spin–orbit coupling in VASP, 2 runs (8 atoms): 347 to 360 s each on 16 vCPUs (AMD EPYC, Intel Xeon).", "rev-vdW-DF2 single points in VASP (3 atoms): 106 s on 8 vCPUs (AMD EPYC).", "optB86b-vdW relaxation in VASP, 5 runs (3 to 8 atoms): 113 to 211 s each on 8 vCPUs (AMD EPYC).", "optB86b-vdW single point and bands in VASP, 2 runs (8 atoms): 112 to 145 s each on 8 vCPUs (AMD EPYC, Intel Xeon).", "optB86b-vdW single points in VASP (3 atoms): 39 s on 8 vCPUs (AMD EPYC).", "r²SCAN+rVV10 single points with spin in VASP, 2 runs (8 atoms): 331 to 865 s each on 8 vCPUs (AMD EPYC).", "r²SCAN+rVV10 single points of the layers, together and alone, in VASP, 2 runs (8 atoms): 292 to 1,392 s each on 8 vCPUs (AMD EPYC).", "HSE06-D3(BJ) single point in VASP, 2 runs (8 atoms): 956 to 1,507 s each on 32 vCPUs (AMD EPYC)."]}